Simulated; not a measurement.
{"property": "the binding of an adsorbed atom to a step, and its effect on the step's energy", "crystal": "fcc Pt", "terrace": "(111)", "step": "the A step (close-packed, with a square microfacet)", "guest": "S", "series": ["Adsorbed atoms at the A step (close-packed, with a square microfacet) on Pt(111), by the guest", "S adsorbed at steps, by the surface and its step"], "method": "Plane-wave PAW DFT in VASP 6.6.1, in r²SCAN+rVV10, PBEsol and RPBE, with the datasets S and Pt (made for PBE), a cutoff of 400 eV and 0.3 eV of first-order Methfessel–Paxton smearing, from which the energies are extrapolated to none. In rVV10, b is 11.95. PBEsol relaxed the atoms, keeping their symmetry, until no force passed 0.020 eV/Å, with rough real-space projectors and 8 k-points in the whole zone. Each method's energy is a single point on that structure, stretched to the method's own bulk lattice, on 16 k-points in PBEsol and as dense a mesh in the others. The runs have no spin. There is no spin–orbit, zero-point or thermal term. No reconstruction was tried, though some real faces and edges have one. The slab is a (557) vicinal face of 84 atoms, about 5 layers thick with its lowest 42 atoms held, whose terraces are 13.6 Å wide. It has one guest in each 8.3 Å along the steps. All sites share that cell and k-mesh, and the single points have a dipole correction. RPBE's lattice gives it another mesh, of 15 points, so part of its difference from PBEsol may come from that.", "definitions": "The guest was relaxed from 4 hollow, bridge and top sites in the terrace's middle, and from 7 at the step: the hollows beside its edge or its foot, which is the lower terrace's first bare row, and the edge's bridges and tops. Of those starts, 1 was stopped after at most 15 steps, while still moving and over 0.5 eV above the lowest at the same place. Starts that ended alike are listed once, and one that slid to a repeat of a terrace's site nearer to a step is left out, though it can lie lower. Up to three sites at each place, within 0.15 eV of its lowest, then had each method's single point. No vibrations were calculated, so some sites may be saddles. Sites under the surface, at kinks or in place of a host's atom weren't tried, and may lie lower. The binding is the lowest energy in the terrace's middle less the lowest at the step, so a positive one means that the guest gathers at steps. The ratio of occupancies is the Boltzmann factor of that alone, for dilute guests in equilibrium. The change in the step's energy is for moving one guest from the terraces to each 8.3 Å of step. Distances are PBEsol's, with the edge and the terrace's plane taken at the unrelaxed sites, and neighbours' coordinates are along the step, across it towards the lower terrace, and up from the terrace. A change in the work function is from the clean slab's, is converged only to about 0.04 eV, and is left out where a run's density hadn't settled enough for that.", "known_errors": "This method missed our check against 30 observations of whether a guest gathers at steps, which asked it to beat always guessing steps. The sign of r²SCAN+rVV10's binding was right in 27 of the 29 that it was run on, and PBEsol's and RPBE's in 28 of 30, exactly as many as by that guess. Every wrong sign was that of a binding within about 0.06 eV of zero, and r²SCAN+rVV10's for Fe in Pt compared unlike magnetic states. The test is weak: only two of the observed guests stay on terraces, several were seen as rows and not as single atoms, and it doesn't test the binding's size. Those counts are for our usual k-mesh. On a denser one, r²SCAN+rVV10's binding of S on Cu(100) goes from just under zero to 0.02 eV, which makes that sign wrong too. The cell's size is the largest numerical error that we found. In PBEsol tests of guests on Cu, Mo and Ru, terraces about 1.5 times as wide moved the binding by 0.01 to 0.12 eV, which is 5 to 40% of those over 0.1 eV. From five to seven layers, that of Cu in Mo ranged from 0.30 to 0.35 eV. From five to eight, that of In in Cu fell from 0.13 to 0.09 eV, though on a denser k-mesh only from 0.11 to 0.10. Denser meshes moved four guests' bindings by at most 0.02 eV (17%), but that of S on a thinner slab of Cu(100) from 0.03 to 0.06 eV. For 40 guests on Cu and Ag that we chose for their sensitivity to the mesh, one 1.4 times as dense each way as our usual one moved the bindings by a median of 0.03 eV and by at most 0.05 eV, and those over 0.1 eV by 4 to 30%. On Al, a mesh 1.7 times as dense each way as our usual one moved them by up to 0.05 eV, which took that of Ag from 0.25 to 0.20 eV (20%). Relaxing in each method moved those of In and O on Cu, which have no spin, by under 0.01 eV (5%). In r²SCAN+rVV10 it lowered that of Mo in Cu, whose moment differs between methods, by 0.03 eV (19%). Randomly moved starts found no lower site in four cases.", "binding_to_the_step_eV": {"r²SCAN+rVV10": 0.12, "PBEsol": 0.15, "RPBE": 0.15}, "agreement": "The methods agree on its sign, and their range is 22% of their mean.", "lowest_at_the_step": {"r²SCAN+rVV10": "site 3", "PBEsol": "site 3", "RPBE": "site 3"}, "check_of_the_k_mesh": "On the relaxations' mesh, which is about 1.5 times as coarse each way, PBEsol's binding changes by -6 meV (4%), and its energies relative to the terrace by up to 6 meV. The values' own mesh usually errs by much less.", "log10_of_the_ratio_of_the_best_step_site's_occupancy_to_the_best_terrace_site's": {"25 °C": {"r²SCAN+rVV10": 2.0, "PBEsol": 2.6, "RPBE": 2.5}, "200 °C": {"r²SCAN+rVV10": 1.3, "PBEsol": 1.6, "RPBE": 1.6}, "400 °C": {"r²SCAN+rVV10": 0.9, "PBEsol": 1.1, "RPBE": 1.1}}, "change_in_the_step's_energy_at_this_coverage_meV_per_ang": {"r²SCAN+rVV10": -14, "PBEsol": -18, "RPBE": -18}, "clean_step_energy_from_thicker_slabs_meV_per_ang": {"r²SCAN+rVV10": 126, "PBEsol": 133, "RPBE": 89}, "sites": [{"site": 1, "place": "on the terrace, in an fcc hollow", "nearest_atoms": "3 Pt of the terrace at 2.25 to 2.26 Å", "above_the_terrace's_plane_ang": 1.57, "energy_relative_to_the_lowest_on_the_terrace_eV": {"r²SCAN+rVV10": 0.0, "PBEsol": 0.0, "RPBE": 0.0}, "change_in_the_work_function_eV": {"PBEsol": -0.16}, "neighbours_from_the_guest_ang": ["Pt -1.46 -0.84 -1.50", "Pt 1.46 -0.84 -1.50", "Pt 0.00 1.66 -1.52"]}, {"site": 2, "place": "on the terrace, in an hcp hollow", "nearest_atoms": "3 Pt of the terrace at 2.25 Å", "above_the_terrace's_plane_ang": 1.64, "energy_above_this_place's_lowest_in_the_relaxations_eV": {"PBEsol": 0.16}}, {"site": 3, "place": "at the step, in an hcp hollow", "nearest_atoms": "2 Pt of the edge at 2.24 Å and 1 Pt of the terrace at 2.31 Å", "beyond_the_edge_ang": -0.79, "above_the_edge_ang": 1.49, "energy_relative_to_the_lowest_on_the_terrace_eV": {"r²SCAN+rVV10": -0.12, "PBEsol": -0.15, "RPBE": -0.15}, "change_in_the_work_function_eV": {"PBEsol": -0.11}, "neighbours_from_the_guest_ang": ["Pt -1.46 0.59 -1.60", "Pt 1.46 0.59 -1.60", "Pt 0.00 -1.84 -1.39"]}, {"site": 4, "place": "at the step, in an fcc hollow", "nearest_atoms": "1 Pt of the edge at 2.26 Å and 2 Pt of the terrace at 2.26 Å", "beyond_the_edge_ang": -1.69, "above_the_edge_ang": 1.51, "energy_relative_to_the_lowest_on_the_terrace_eV": {"r²SCAN+rVV10": -0.03, "PBEsol": -0.03, "RPBE": -0.04}, "change_in_the_work_function_eV": {"PBEsol": -0.13}}, {"site": 5, "place": "at the step", "nearest_atoms": "2 Pt of the edge at 2.31 Å and 2 Pt of the foot at 2.39 Å", "beyond_the_edge_ang": 1.55, "above_the_edge_ang": -0.18, "energy_above_this_place's_lowest_in_the_relaxations_eV": {"PBEsol": 0.15}}, {"site": 6, "place": "at the step", "nearest_atoms": "2 Pt of the edge at 2.19 Å", "beyond_the_edge_ang": 0.56, "above_the_edge_ang": 1.38, "energy_above_this_place's_lowest_in_the_relaxations_eV": {"PBEsol": 0.41}}, {"site": 7, "place": "at the step, in an fcc hollow", "nearest_atoms": "2 Pt of the foot at 2.26 Å and 1 Pt of the terrace at 2.29 Å", "beyond_the_edge_ang": 2.41, "above_the_edge_ang": -0.6, "energy_above_this_place's_lowest_in_the_relaxations_eV": {"PBEsol": 0.44}}, {"site": 8, "place": "at the step, in an hcp hollow", "nearest_atoms": "2 Pt of the terrace at 2.24 Å and 1 Pt of the foot at 2.26 Å", "beyond_the_edge_ang": 3.37, "above_the_edge_ang": -0.58, "energy_above_this_place's_lowest_in_the_relaxations_eV": {"PBEsol": 0.49}}, {"site": 9, "place": "at the step", "nearest_atoms": "1 Pt of the edge at 2.10 Å", "beyond_the_edge_ang": 0.85, "above_the_edge_ang": 1.73, "energy_above_this_place's_lowest_in_the_relaxations_eV": {"PBEsol": 2.01}}], "clean_slab_in_PBEsol": {"work_function_eV": 5.72, "atom_of_the_terrace": {"neighbours_within_3.3_ang": 9, "filled_d_states'_centre_relative_to_the_Fermi_level_eV": -2.77}, "atom_of_the_foot": {"neighbours_within_3.3_ang": 10, "filled_d_states'_centre_relative_to_the_Fermi_level_eV": -2.79}, "atom_of_the_edge": {"neighbours_within_3.3_ang": 7, "filled_d_states'_centre_relative_to_the_Fermi_level_eV": -2.6}}, "bulk_lattices_ang": {"r²SCAN+rVV10": {"a": 3.935}, "PBEsol": {"a": 3.917}, "RPBE": {"a": 3.991}}, "doubts": ["This metal is nearly magnetic, and spin wasn't tried, so r²SCAN+rVV10's values may not be of its lowest state."], "run_times": ["r²SCAN+rVV10 fit of a bulk lattice, in VASP (1 atoms): 153 s on 16 vCPUs (AMD EPYC).", "PBEsol fit of a bulk lattice, in VASP (1 atoms): 38 s on 16 vCPUs (AMD EPYC).", "RPBE fit of a bulk lattice, in VASP (1 atoms): 43 s on 16 vCPUs (AMD EPYC).", "PBEsol relaxation of a slab, in VASP (28 atoms): 949 s on 16 vCPUs (Intel Xeon).", "PBEsol relaxation of a slab, in VASP, 10 runs (85 atoms): 1,317 to 1,783 s each on 32 vCPUs (AMD EPYC, Intel Xeon).", "PBEsol relaxation of a slab, in VASP, which ended unfinished, 2 runs (85 atoms): 1,936 to 2,215 s each on 32 vCPUs (AMD EPYC).", "PBEsol single point of a slab, in VASP, 4 runs (84 to 85 atoms): 1,233 to 2,498 s each on 32 vCPUs (AMD EPYC).", "r²SCAN+rVV10 single point of a slab, in VASP, 3 runs (85 atoms): 2,691 to 3,214 s each on 32 vCPUs (AMD EPYC).", "RPBE single point of a slab, in VASP, 3 runs (85 atoms): 1,381 to 1,471 s each on 32 vCPUs (AMD EPYC, Intel Xeon)."]}